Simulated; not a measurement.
{"series": "Pd clusters on Mo(110), with half a layer of O in threefold hollows (2×1)", "what_changes": "the number of atoms", "about": "These values are gathered from the members' own records, and the series may have further members that aren't given here. A pair of members is compared in the methods that have both. The methods disagree on it if two put it in opposite orders, each by more than any stated margin, and it's otherwise too close to tell if one is within that margin. Signs are counted likewise. A percentage is null where the mean size is within the margin. Agreement between methods doesn't show that they're right.", "quantities": [{"quantity": "energy per atom over the bulk metal, in eV", "methods_and_checks": ["Slab DFT in our DFT code, on the lowest flat and heaped clusters that a search with learned potentials and DFT found. Each semilocal method relaxed those, and any hybrid's or VASP's values are single points. A positive binding is a gain. One that breaks or much stretches a bond of the slab counts as reacted, and is used only where no other was found, or where most clusters react. A cluster is heaped if an atom sits on top of others, or stands over 1.2 Å above one and clearly further from the slab, so an upright one counts. Any other is called flat, and can be tilted, puckered or even three-dimensional. Either may be a saddle. This method missed our own marks against measurements. In r²SCAN+rVV10, dimers' binding on metals had a median error of 47% (0.09 eV; always guessing the measured median gives 34%), too strong in 6 of 14, with the right sign in 10 of 11 changes over 0.1 eV. Lone atoms' binding, nearly all on metals, had a median error of 26% (0.53 eV; always guessing the measured median gives 15%), too strong in 21 of 26, with the right sign in 48 of 62 changes over 0.1 eV. Whether the flat cluster of six is the lower gave the observed wetting in 50 of 59 pairs, and wrongly said 'wets' in 9 and 'does not wet' in 0, while guessing that metals alone are wetted gets 50. No nitride, silica or passivated face was among these. The search can miss a form's lowest cluster, and the slab, its mesh or a sheet's cell can be too small. A search of twice the effort from another seed, on 25 random pairs whose surface mostly stays intact, ended over 0.1 eV lower for 8 of 129 structures and as much higher for 1 (by at most 1.2 eV, or 11% of that one's binding against free atoms). It found 6 forms that the first hadn't, and missed 3. With a denser mesh (and a metal one layer thicker) or a wider sheet, the binding per atom of 12 clusters of four against free atoms moved by at most 0.09 eV (2%). Heaped less flat moved by at most 0.11 eV (10% of its mean size), but for one case whose new search missed the lowest heap, by 2.0 eV."], "members": [{"member": "2 atoms", "note": "The surface reacts, and a lower structure may well have been missed.", "r²SCAN+rVV10": 0.28, "RPBE": 0.08, "PBEsol": 0.26}, {"member": "3 atoms", "note": "The surface reacts, and a lower structure may well have been missed.", "r²SCAN+rVV10": 0.21, "RPBE": 0.01, "PBEsol": 0.18}], "agreement": {"margin": 0.04, "all methods": {"on_each_member's_sign": {"agree": 1, "disagree": 0, "too_close_to_tell": 1}, "on_each_pair's_order": {"agree": 1, "disagree": 0}}, "RPBE against r²SCAN+rVV10": {"on_each_member's_sign": {"agree": 1, "disagree": 0, "too_close_to_tell": 1}, "on_each_pair's_order": {"agree": 1, "disagree": 0}, "mean_difference": -0.2, "mean_absolute_difference_as_percent_of_the_mean_size": 81.6, "mean_absolute_difference_in_changes_between_members_as_percent_of_their_mean_size": 0.0}, "PBEsol against r²SCAN+rVV10": {"on_each_member's_sign": {"agree": 2, "disagree": 0}, "on_each_pair's_order": {"agree": 1, "disagree": 0}, "mean_difference": -0.025, "mean_absolute_difference_as_percent_of_the_mean_size": 10.2, "mean_absolute_difference_in_changes_between_members_as_percent_of_their_mean_size": 14.3}}}]}